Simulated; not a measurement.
{"series": "Wet etching of SiH₃–SiH₃ by H₂O₂, as an oxidant", "what_changes": "the number of explicit waters", "about": "These values are gathered from the members' own records, and the series may have further members that aren't given here. A pair of members is compared in the methods that have both. The methods disagree on it if two put it in opposite orders, each by more than any stated margin, and it's otherwise too close to tell if one is within that margin. Signs are counted likewise. A percentage is null where the mean size is within the margin. Agreement between methods doesn't show that they're right.", "quantities": [{"quantity": "the free-energy barrier at 25 °C, in kJ/mol, as the largest rise from the separate reactants, their complex or an intermediate", "methods_and_checks": ["Each cluster is a free molecule, whose name gives the bond that breaks after a dash, or as atoms 1 and 2 of its SMILES, and one step's rate isn't a film's etch rate. The functionals' values are def2-TZVPD single points by PySCF 2.15.1, in SMD water unless another continuum is named, on B3LYP-D4's structures, which a learned potential proposed, and with B3LYP-D4's vibrations. Any CCSD(T) is Psi4 1.11's DLPNO, with MP2's correction to the basis limit and ωB97M-V's solvation. The separate reactants are the cluster alone, and the etchant with its waters, each at 1 mol/L but for water, which is pure. Every method's barrier is along the path whose top is the lowest found by ωB97M-V, though it may start from a minimum beside that path, and every method's highest free energy is on that same path, which needn't be the lowest by the other methods. These calculations missed their check against measurements. ωB97M-V's barriers are 13 kJ/mol (17%) off on average for molecules in water, and order 49 of 53 clearly different pairs rightly, but its differences are about as far off as the measured ones are large. Against films' etch rates it's 27 kJ/mol (30%) off for Si, Ge and their compounds, and 44 (54%) too low for metals' oxides. It orders only 24 of 35 clear pairs of films rightly, and wrongly makes nitride faster than silica in dilute HF, and Ge slower than Si in H₂O₂.", "In our oxidations by peroxides, ωB97M-V is on average 14 kJ/mol (about 12% of the barrier) above CCSD(T) at 100 highest saddles whose O–O is over 1.7 Å, by up to 49, but on average level with it at 292 shorter ones. So a barrier with a long O–O is probably too high, and its choice between two mechanisms with unlike O–O lengths is unreliable.", "The products' complex is the lowest oxidised form that was found, which may lie further steps beyond the last saddle."], "members": [{"member": "no further water molecules", "note": "Oxidation in one step. Its record lists a doubt.", "ωB97M-V": 159.9, "LC-ωPBE-D3(BJ)": 175.0, "ωB97M-V in C-PCM": 170.6}, {"member": "1 further water molecule", "note": "Oxidation in one step.", "ωB97M-V": 135.2, "PBE0-D3(BJ)": 130.7, "r²SCAN-D4": 113.5, "LC-ωPBE-D3(BJ)": 150.0, "CCSD(T)": 145.1, "ωB97M-V in C-PCM": 143.9}, {"member": "2 further water molecules", "note": "Oxidation in several steps. Its record lists a doubt.", "ωB97M-V": 125.2, "PBE0-D3(BJ)": 126.8, "r²SCAN-D4": 120.8, "LC-ωPBE-D3(BJ)": 141.1, "CCSD(T)": 136.6, "ωB97M-V in C-PCM": 134.3}, {"member": "3 further water molecules", "note": "Oxidation in several steps.", "ωB97M-V": 137.9, "PBE0-D3(BJ)": 122.2, "r²SCAN-D4": 89.6, "LC-ωPBE-D3(BJ)": 157.5, "CCSD(T)": 143.1, "ωB97M-V in C-PCM": 144.6}, {"member": "4 further water molecules", "note": "Oxidation in several steps.", "ωB97M-V": 126.9, "PBE0-D3(BJ)": 111.0, "r²SCAN-D4": 84.4, "LC-ωPBE-D3(BJ)": 145.2, "CCSD(T)": 128.4, "ωB97M-V in C-PCM": 133.4}, {"member": "6 further water molecules", "note": "Oxidation in several steps.", "ωB97M-V": 129.3, "PBE0-D3(BJ)": 111.9, "LC-ωPBE-D3(BJ)": 152.8, "ωB97M-V in C-PCM": 137.8}]}, {"quantity": "the path's highest free energy above the separate reactants at 25 °C, in kJ/mol", "methods_and_checks": ["Each cluster is a free molecule, whose name gives the bond that breaks after a dash, or as atoms 1 and 2 of its SMILES, and one step's rate isn't a film's etch rate. The functionals' values are def2-TZVPD single points by PySCF 2.15.1, in SMD water unless another continuum is named, on B3LYP-D4's structures, which a learned potential proposed, and with B3LYP-D4's vibrations. Any CCSD(T) is Psi4 1.11's DLPNO, with MP2's correction to the basis limit and ωB97M-V's solvation. The separate reactants are the cluster alone, and the etchant with its waters, each at 1 mol/L but for water, which is pure. Every method's barrier is along the path whose top is the lowest found by ωB97M-V, though it may start from a minimum beside that path, and every method's highest free energy is on that same path, which needn't be the lowest by the other methods. These calculations missed their check against measurements. ωB97M-V's barriers are 13 kJ/mol (17%) off on average for molecules in water, and order 49 of 53 clearly different pairs rightly, but its differences are about as far off as the measured ones are large. Against films' etch rates it's 27 kJ/mol (30%) off for Si, Ge and their compounds, and 44 (54%) too low for metals' oxides. It orders only 24 of 35 clear pairs of films rightly, and wrongly makes nitride faster than silica in dilute HF, and Ge slower than Si in H₂O₂.", "In our oxidations by peroxides, ωB97M-V is on average 14 kJ/mol (about 12% of the barrier) above CCSD(T) at 100 highest saddles whose O–O is over 1.7 Å, by up to 49, but on average level with it at 292 shorter ones. So a barrier with a long O–O is probably too high, and its choice between two mechanisms with unlike O–O lengths is unreliable.", "The products' complex is the lowest oxidised form that was found, which may lie further steps beyond the last saddle."], "members": [{"member": "no further water molecules", "ωB97M-V": 159.9, "LC-ωPBE-D3(BJ)": 175.0, "ωB97M-V in C-PCM": 170.6}, {"member": "1 further water molecule", "ωB97M-V": 135.2, "PBE0-D3(BJ)": 130.7, "r²SCAN-D4": 113.5, "LC-ωPBE-D3(BJ)": 150.0, "CCSD(T)": 145.1, "ωB97M-V in C-PCM": 143.9}, {"member": "2 further water molecules", "ωB97M-V": 125.2, "PBE0-D3(BJ)": 126.8, "r²SCAN-D4": 120.8, "LC-ωPBE-D3(BJ)": 141.1, "CCSD(T)": 136.6, "ωB97M-V in C-PCM": 134.3}, {"member": "3 further water molecules", "ωB97M-V": 137.9, "PBE0-D3(BJ)": 122.2, "r²SCAN-D4": 89.6, "LC-ωPBE-D3(BJ)": 157.5, "CCSD(T)": 143.1, "ωB97M-V in C-PCM": 144.6}, {"member": "4 further water molecules", "ωB97M-V": 126.9, "PBE0-D3(BJ)": 111.0, "r²SCAN-D4": 84.4, "LC-ωPBE-D3(BJ)": 145.2, "CCSD(T)": 128.4, "ωB97M-V in C-PCM": 133.4}, {"member": "6 further water molecules", "ωB97M-V": 129.3, "PBE0-D3(BJ)": 111.9, "LC-ωPBE-D3(BJ)": 152.8, "ωB97M-V in C-PCM": 137.8}]}]}